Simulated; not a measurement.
{"subject": "Segregation of S to the Σ5 (001) twist boundary of Cu (fcc)", "series": ["Guests at the Σ5 (001) twist boundary of Cu (fcc), in which the guest changes", "S at the grain boundaries of Cu (fcc), in which the boundary changes", "S at the Σ5 (001) twist boundary of fcc metals, in which the host changes"], "method": "Plane-wave PAW r²SCAN, at a cutoff of 450 eV, with no spin–orbit coupling, zero-point energy or entropy. The periodic cell has 150 sites and one guest for every 0.64 nm² of the boundary, 8.0 Å from its images. Its size is fixed, and its second boundary, whose atoms are held, is 14.6 Å away. The learned potential PET-MAD proposed forms at the boundary from 88 starts. r²SCAN relaxed 11 of those forms, mostly the likeliest to be lowest. The perfect crystal, in a cell of 108 sites, was searched likewise. The starts had the guest both on sites and in holes, and an atom that it replaces goes to the perfect crystal. The boundary has more symmetry than the whole cell, so some of the forms that were relaxed may be near copies. Only the lowest of any that match is listed. A guest beside a vacancy wasn't tried, and a large one may lie lower there. Relaxations ran to 0.015 eV/Å, looser than the program's default, on 6 k-points with a Gaussian smearing of 0.25 eV. Each energy is a single point on 33 k-points, at a smearing of 0.15 eV, with a search for lower electronic states, extrapolated to no smearing. In those the program solves a few k-points and interpolates to the rest, which isn't its default, and the search's trials take a coarser mesh. The other cells' meshes are about as dense. The other methods are such single points on r²SCAN's lowest structures, scaled to their own volume of Cu: PBEsol (360 eV, lengths × 0.9964) and RPBE (360 eV, lengths × 1.0269). Neighbours are an element's atoms up to 1.25 times as far as its nearest. A segregation energy is a form's energy less that of the guest's lowest form in the perfect crystal, so a negative one means that the boundary binds it. Whether the guest would dissolve or precipitate isn't tested.", "known_errors": "In our tests on 14 cases in metals, twice the area moved the lowest segregation energy by 0.04 eV on average (6% of the mean size, and at most 0.20 eV), and the change in the work of separation by 0.05 eV on average (5% of the mean size, and at most 0.39 eV). Harder searches on other potentials found a form over 0.05 eV lower, in the bulk or at the boundary, in none of 40 random cases, and on the faces in 1 of 40.", "lab_check": "This sort missed its lab check, of segregation energies in metals. Differences between guests' enthalpies in one metal were off by 0.43 eV, or 139% of their measured size. The median of three of our higher-energy boundaries stood for a polycrystal. Ours is the lowest site's energy at 0 K, while a measurement is made hot, and averages over many sites.", "clean_boundary": {"method": "r²SCAN", "crystal": "fcc", "sigma": 5, "disorientation_deg": 36.87, "energy_J_m2": 0.824, "excess_volume_A": 0.3, "work_of_separation_J_m2": 2.66, "roomiest_hole_radius_A": 1.87, "roomiest_hole_radius_in_the_bulk_A": 1.79, "repeat_in_coincidence_cells": 1, "found_by": "A search of 11,328 trials on interatomic potentials, ranked by the learned PET-MAD, varied the grains' slide, the boundary's number of atoms and its repeat, at the crystal's composition. r²SCAN relaxed the lowest candidates, and this is the lowest of those that ended soundly, or the simplest that ties with it. Another form lies within 3% of its energy."}, "in_the_perfect_crystal": [{"form": "in place of Cu", "r²SCAN": {"site_without_the_guest": {"neighbours": "12 Cu at a mean 2.53 Å", "Voronoi_volume_A3": 11.4}, "guest_to_neighbours_A": {"Cu": [2.55, 2.55, 2.55, 2.56, 2.56, 2.56, 2.56, 2.56, 2.57, 2.57, 2.57, 2.57]}, "guest_Voronoi_volume_A3": 11.9, "largest_move_of_the_host_A": 0.04, "guest_Bader_charge_e": -0.75}}, {"form": "interstitial", "r²SCAN": {"nearest_site_of_the_clean_cell_A": 1.5, "guest_to_neighbours_A": {"Cu": [2.08, 2.12, 2.13, 2.14, 2.16, 2.23]}, "guest_Voronoi_volume_A3": 9.6, "largest_move_of_the_host_A": 0.58, "guest_Bader_charge_e": -0.8, "above_the_lowest_eV": 1.96}}], "at_the_boundary": [{"form": "in place of Cu, 1.1 Å from the plane", "r²SCAN": {"site_without_the_guest": {"neighbours": "10 Cu at a mean 2.50 Å", "Voronoi_volume_A3": 12.2}, "guest_to_neighbours_A": {"Cu": [2.32, 2.4, 2.4, 2.43, 2.47, 2.47, 2.49, 2.5, 2.6]}, "guest_Voronoi_volume_A3": 11.9, "largest_move_of_the_host_A": 0.18, "guest_Bader_charge_e": -0.78, "segregation_energy_eV": -0.7}}, {"form": "in place of Cu, 0.9 Å from the plane (the roomiest site)", "r²SCAN": {"site_without_the_guest": {"neighbours": "12 Cu at a mean 2.62 Å", "Voronoi_volume_A3": 13.0}, "guest_off_that_site_A": 0.43, "guest_to_neighbours_A": {"Cu": [2.36, 2.37, 2.47, 2.47, 2.47, 2.5, 2.81, 2.88, 2.89]}, "guest_Voronoi_volume_A3": 13.5, "largest_move_of_the_host_A": 0.14, "guest_Bader_charge_e": -0.72, "segregation_energy_eV": -0.29}}, {"form": "in place of Cu, 2.9 Å from the plane (the tightest site)", "r²SCAN": {"site_without_the_guest": {"neighbours": "12 Cu at a mean 2.52 Å", "Voronoi_volume_A3": 11.3}, "guest_to_neighbours_A": {"Cu": [2.51, 2.52, 2.52, 2.52, 2.53, 2.54, 2.55, 2.55, 2.59, 2.6, 2.6, 2.6]}, "guest_Voronoi_volume_A3": 11.8, "largest_move_of_the_host_A": 0.06, "guest_Bader_charge_e": -0.75, "segregation_energy_eV": 0.0}}], "lowest_form": {"segregation_energy_eV": {"r²SCAN": -0.7, "PBEsol": -0.64, "RPBE": -0.58}, "agreement": "The methods agree on the sign. In r²SCAN, PBEsol and RPBE the boundary binds the guest. They span 0.12 eV, or 17% of the largest."}, "cohesion": {"method": "The cell is parted at the weakest cut that was found for the clean boundary (others may be as weak) by 13 Å of vacuum, with a dipole correction, and relaxed. The change in the work of separation is the guest's energy on the faces less that in its lowest form at the boundary (Rice and Wang's measure), so a positive one strengthens it and a negative one embrittles it. This is ideal brittle parting, with no plasticity, and it matters only as far as the guest gathers there. r²SCAN relaxed 2 of the potential's forms on the faces.", "lab_check": "This sort passed its lab check, of the sign of a guest's effect on cohesion in metals. Most of those measurements are loose, and the size of the change is unchecked.", "with_the_guest_in_its_lowest_form_on_or_just_under_either_face": {"form": "added, 1.4 Å beyond the outermost plane of a face", "r²SCAN": {"guest_to_neighbours_A": {"Cu": [2.26, 2.26, 2.26, 2.26]}, "largest_move_of_the_host_A": 0.11, "guest_Bader_charge_e": -0.72, "change_in_work_function_eV": 0.32, "segregation_energy_eV": -2.83}, "change_in_work_of_separation_eV_per_guest": {"r²SCAN": -2.12, "PBEsol": -1.95, "RPBE": -1.93}, "at_this_coverage": {"r²SCAN": {"J_m2": -0.53, "percent_of_the_clean_work": -20.0}}, "agreement": "The methods agree on the sign. In r²SCAN, PBEsol and RPBE it lowers the work of separation of the boundary. They span 0.19 eV, or 9% of the largest."}, "with_the_guest_left_where_that_cut_finds_it": {"form": "1.4 Å beyond the outermost plane of a face, with one Cu site left empty on the other face", "r²SCAN": {"site_without_the_guest": {"neighbours": "8 Cu at a mean 2.51 Å"}, "guest_to_neighbours_A": {"Cu": [2.26, 2.26, 2.26, 2.27]}, "largest_move_of_the_host_A": 0.11, "guest_Bader_charge_e": -0.72, "change_in_work_function_eV": 0.32, "segregation_energy_eV": -2.28}, "change_in_work_of_separation_eV_per_guest": {"r²SCAN": -1.58, "PBEsol": -1.36, "RPBE": -1.48}, "at_this_coverage": {"r²SCAN": {"J_m2": -0.4, "percent_of_the_clean_work": -14.9}}, "agreement": "The methods agree on the sign. In r²SCAN, PBEsol and RPBE it lowers the work of this parting, which isn't the easiest. They span 0.22 eV, or 14% of the largest."}}, "structure": {"about": "The lowest form at the boundary, relaxed in r²SCAN, in Å, from the guest outwards. The boundary is normal to z.", "cell": [[5.654, 5.654, 0.0], [-5.654, 5.654, 0.0], [-2.822, -0.526, 27.417]], "atoms": "S 0.00 0.00 0.00; Cu 0.47 -0.42 2.23; Cu 1.68 -0.62 -1.59; Cu 0.55 1.73 -1.57; Cu -0.60 -1.74 -1.59; Cu 2.24 1.03 0.23; Cu -2.21 -1.10 0.21; Cu -1.78 0.56 -1.64; Cu -1.21 2.18 0.18; Cu 1.09 -2.32 0.39; Cu -1.89 0.71 2.21; Cu 1.56 1.88 2.36; Cu -0.05 0.00 -3.41; Cu -0.68 -2.65 2.33; Cu -3.46 1.05 0.22; Cu 3.47 -1.18 0.21; Cu 1.10 3.48 0.42; Cu -1.26 -3.45 0.18; Cu -0.68 3.04 2.32; Cu 2.65 -1.64 2.36; Cu -2.97 -1.61 2.38; Cu 2.20 1.14 -3.37; Cu 1.08 -2.26 -3.39; Cu -1.18 2.26 -3.37; Cu 2.75 2.84 -1.54; Cu -0.14 1.24 4.05; Cu -2.32 -1.14 -3.38; Cu 2.76 -2.84 -1.55; Cu 3.89 0.55 -1.62; Cu -0.58 3.94 -1.57; Cu 0.52 -3.94 -1.57; Cu -4.01 -0.59 -1.56; Cu -1.25 -0.98 4.07; Cu 3.86 0.64 2.14; Cu 2.14 0.13 4.05; Cu 1.50 -3.82 2.35; Cu 0.99 -2.12 4.11; Cu 3.34 -1.14 -3.37; Cu 1.08 3.39 -3.38; Cu -1.19 -3.39 -3.37; Cu -3.45 1.13 -3.37; Cu -2.38 2.37 4.09; Cu -3.50 0.13 4.11; Cu 1.64 -0.56 -5.17; Cu 0.50 1.71 -5.17; Cu -0.63 -1.69 -5.17; Cu -1.76 0.58 -5.16; Cu 1.00 3.51 4.15; Cu 5.56 0.07 0.16; Cu -5.13 -0.47 2.36; Cu -2.36 -3.30 4.09; Cu 0.45 -0.44 5.88; Cu -0.15 -4.42 4.09; Cu -1.81 0.68 5.89; Cu -1.27 4.67 4.09; Cu 1.58 1.80 5.87; Cu 3.90 0.58 -5.16; Cu 2.77 -2.82 -5.17; Cu -0.69 -2.71 5.88; Cu 2.77 2.83 -5.17; Cu 0.51 -3.95 -5.16; Cu 5.60 0.00 -3.37; Cu -0.63 3.97 -5.16; Cu -4.02 -0.56 -5.16; Cu -0.69 2.93 5.88; Cu 2.71 -1.58 5.87; Cu -2.93 -1.59 5.88; Cu -0.07 0.02 -6.95; Cu 3.83 0.68 5.88; Cu -4.08 1.81 5.87; Cu 2.20 1.15 -6.95; Cu 1.06 -2.24 -6.95; Cu -2.33 -1.11 -6.95; Cu -1.20 2.28 -6.96; Cu -0.11 1.23 7.66; Cu 3.33 -1.11 -6.95; Cu 1.06 3.41 -6.95; Cu -1.20 -3.38 -6.96; Cu -1.24 -1.03 7.67; Cu -3.46 1.15 -6.95; Cu -5.21 -0.45 5.89; Cu 2.15 0.10 7.66; Cu 1.02 -2.16 7.66; Cu -2.38 2.37 7.66; Cu -3.50 0.10 7.66; Cu 1.02 3.49 7.65; Cu -2.37 -3.29 7.66; Cu -0.11 -4.42 7.66; Cu 1.62 -0.54 -8.74; Cu 5.59 0.02 -6.95; Cu -0.64 -1.66 -8.74; Cu 0.50 1.72 -8.74; Cu -1.77 0.59 -8.75; Cu -1.24 4.62 7.67; Cu 0.47 -0.47 9.45; Cu 2.75 -2.80 -8.74; Cu 3.88 0.59 -8.75; Cu 2.75 2.86 -8.74; Cu 0.50 -3.93 -8.75; Cu -0.64 3.99 -8.74; Cu -4.03 -0.54 -8.74; Cu -1.80 0.67 9.45; Cu 1.59 1.79 9.44; Cu -0.67 -2.74 9.45; Cu -0.67 2.91 9.44; Cu 2.72 -1.61 9.45; Cu -2.94 -1.60 9.45; Cu -4.06 1.79 9.44; Cu -0.06 0.03 -10.55; Cu -5.18 -0.47 9.44; Cu -1.21 2.30 -10.49; Cu 1.06 -2.20 -10.55; Cu 2.17 1.15 -10.55; Cu -1.80 -4.99 9.45; Cu -2.37 -1.08 -10.54; Cu 3.29 -1.08 -10.54; Cu 1.06 3.45 -10.54; Cu -3.48 1.15 -10.55; Cu -1.23 -1.05 11.18; Cu -0.07 1.22 11.24; Cu 2.16 0.11 11.25; Cu 1.04 -2.20 11.24; Cu 4.44 2.30 -10.48; Cu -2.38 2.33 11.24; Cu -3.50 0.11 11.25; Cu 5.60 0.03 -10.55; Cu -2.38 -3.32 11.24; Cu -0.07 -4.43 11.25; Cu -1.22 4.61 11.18; Cu -4.61 -2.20 11.24; Cu -0.72 -1.67 -12.28; Cu -1.72 0.64 -12.28; Cu 0.46 1.82 -12.29; Cu 1.61 -0.52 -12.50; Cu 0.46 -3.84 -12.29; Cu 2.76 2.81 -12.28; Cu 2.76 -2.84 -12.28; Cu 3.94 0.64 -12.28; Cu 0.46 -0.56 12.98; Cu -1.72 0.62 12.98; Cu -0.72 -2.74 12.98; Cu -0.72 2.92 12.98; Cu 4.93 -1.67 -12.28; Cu 2.76 -1.56 12.97; Cu -2.89 -1.56 12.97; Cu 1.61 1.77 13.20; Cu 1.61 5.13 -12.50; Cu -4.04 1.77 13.20; Cu -5.20 -0.56 12.98; Cu -1.72 -5.04 12.98"}, "run_times": ["relaxations with the learned potential PET-MAD, which propose the guest's sites, 3 runs (108 to 150 atoms): 130 to 529 s each on 16 vCPUs (AMD EPYC, Intel Xeon).", "r²SCAN relaxation, 4 runs (108 to 109 atoms): 79 to 245 s each on 8 vCPUs (AMD EPYC).", "r²SCAN single point, with a search for lower electronic states, in the DFT code, 13 runs (108 to 151 atoms): 354 to 2,644 s each on 16 vCPUs (AMD EPYC, Intel Xeon).", "r²SCAN single point, with a search for lower electronic states, in the DFT code, 2 runs (108 to 109 atoms): 29 to 35 s each on one H200.", "PBEsol stresses of the perfect crystal, for its lattice, in the DFT code (1 atoms): 4 s on 16 vCPUs (AMD EPYC).", "PBEsol single point, with a search for lower electronic states, in the DFT code, 2 runs (108 atoms): 319 to 324 s each on 8 vCPUs (AMD EPYC).", "RPBE stresses of the perfect crystal, for its lattice, in the DFT code (1 atoms): 5 s on 16 vCPUs (AMD EPYC).", "RPBE single point, with a search for lower electronic states, in the DFT code, 2 runs (108 atoms): 350 to 466 s each on 8 vCPUs (AMD EPYC).", "r²SCAN relaxation (150 atoms): 11 s on one H200.", "r²SCAN relaxation, 17 runs (150 to 151 atoms): 151 to 565 s each on 16 vCPUs (AMD EPYC, AMD EPYC 9755, Intel Xeon, Intel Xeon 6975P-C).", "PBEsol single point, with a search for lower electronic states, in the DFT code, 4 runs (150 to 151 atoms): 781 to 1,965 s each on 16 vCPUs (AMD EPYC, Intel Xeon).", "RPBE single point, with a search for lower electronic states, in the DFT code, 4 runs (150 to 151 atoms): 609 to 1,209 s each on 16 vCPUs (AMD EPYC, Intel Xeon).", "PBEsol single point, with a search for lower electronic states, in the DFT code (150 atoms): 29 s on one H200.", "RPBE single point, with a search for lower electronic states, in the DFT code (150 atoms): 31 s on one H200."]}